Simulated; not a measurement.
{"formula": "La3GeS2", "space_group": "P-3m1", "property": "plasma frequency and Fermi velocity", "method": {"name": "r²SCAN+rVV10", "program": "The DFT code and BoltzTraP2 26.3.1", "known_error": "In our tests on 28 metals, its plasma frequencies missed the measured ones by 13% in the median and were mostly too high, most of all in the magnets Fe and FeSn, at 1.7 and 2.6 times the measured."}, "notes": ["BoltzTraP2 interpolated the bands from 165 irreducible k-points. The sums over the Fermi surface are at 300 K, without spin–orbit coupling. The plasma frequency is Drude's, unscreened. All electrons are taken to have one mean free path λ, which isn't calculated. Correlations that make electrons heavier are left out."], "caution": "The crystal's structure or ground state is in some doubt; see the notes after the results.", "structure": {"cell": {"a": 4.283, "c": 10.299}, "sites": [["La", "1a", 0, 0, 0], ["La", "2d", "1/3", "2/3", 0.3332], ["Ge", "1b", 0, 0, 0.5], ["S", "2d", "1/3", "2/3", 0.8427]], "relaxed_in": "r²SCAN+rVV10", "starting_structure": "a guess, made by putting other elements into another crystal's structure, and relaxing or resizing it with learned potentials"}, "values": {"plasma_frequency_eV": 3.12, "rms_fermi_velocity_1e5_m_per_s": 5.09, "resistivity_times_mean_free_path_1e-16_ohm_m2": 26.6, "lowest_plasma_frequency_eV": 2.95, "highest_plasma_frequency_eV": 3.2, "resistivity_times_mean_free_path_along_best_axis_1e-16_ohm_m2": 25.8, "resistivity_times_mean_free_path_along_worst_axis_1e-16_ohm_m2": 28.4}, "ground_state": {"method": "r²SCAN+rVV10", "program": "dft", "energy_above_hull_meV_per_atom": 57, "magnetic_order": "none"}, "notes_on_the_results": {"notes": ["The plasma frequency is 3.20 eV in the ab plane and 2.95 along c, with a root mean square of 3.12. On their own k-mesh, these sums have 0.39 states per eV and atom at the Fermi level.", "The resistivity times λ is 25.8 × 10⁻¹⁶ Ω m² in the ab plane and 28.4 along c, with a harmonic mean of 26.6.", "The remaining notes are on the crystal's structure and ground state.", "The crystal lies 57 meV per atom above another structure of this formula, one built by analogy with a form of Ce₃GeS₂, in space group Immm."]}, "run_times": {"this_property": ["r²SCAN+rVV10 single point with band energies (6 atoms, 243 k-points, bands at 68 k-points): 10 s on 4 vCPUs (Intel Xeon).", "r²SCAN+rVV10 single point with band energies, 2 runs (6 atoms, 243 k-points): 4 s (bands at 320 k-points) and 9 s (bands at 165 k-points) on 16 vCPUs.", "BoltzTraP2, band interpolation and Boltzmann transport, 2 runs (6 atoms, 4 bands): 2 s (68 irreducible k-points) and 3 s (165 irreducible k-points) on 4 vCPUs (AMD EPYC).", "Together these used 4.5 vCPU-minutes."]}}